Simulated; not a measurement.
{"series": "Adsorption of SiH2(NHtBu)2 on the Cl-ended (100) faces of Si and Ge", "what_changes": "the share of Ge", "about": "These values are gathered from the members' own records, and the series may have further members that aren't given here. A pair of members is compared in the methods that have both. The methods disagree on it if two put it in opposite orders, each by more than any stated margin, and it's otherwise too close to tell if one is within that margin. Signs are counted likewise. A percentage is null where the mean size is within the margin. Agreement between methods doesn't show that they're right.", "quantities": [{"quantity": "adsorption energy, in eV", "methods_and_checks": ["Plane-wave PAW DFT, with one adsorbate in a periodic slab's cell. A learned potential proposed the poses, r²SCAN+rVV10 relaxed the best, and the other functionals took its lowest structure, which they relaxed again on metals and left as it was elsewhere, so another form may be lower in them. Each value is for the lowest structure found in which the adsorbate stays whole, counted from the clean slab and the free adsorbate, and is negative for binding. A member that reacted in every start, or in effect in its lowest structure, is missing. Reactions weren't searched for and no barrier was calculated, so a member with no remark on a lower product may be only metastable too. Members can also differ in their cell, as each one's coverage shows, and unlike surfaces in their slab's thickness and in how fully they're ended."], "members": [{"member": "Si(100)-(2×1), with one Cl on each dimer atom", "note": "0.4 per nm²; no bond to the surface; its class is unchecked against measurements", "r²SCAN+rVV10": -0.49, "rev-vdW-DF2": -0.45, "RPBE-D3": -0.45, "HSE06-D3": -0.54, "ωB97M-V": -0.56}, {"member": "Si₀.₅Ge₀.₅(100)-(2×1), with one Cl on each dimer atom", "note": "0.4 per nm²; no bond to the surface; its class is unchecked against measurements", "r²SCAN+rVV10": -0.5, "rev-vdW-DF2": -0.45, "RPBE-D3": -0.46, "HSE06-D3": -0.55, "ωB97M-V": -0.56}, {"member": "Ge(100)-(2×1), with one Cl on each dimer atom", "note": "0.4 per nm²; no bond to the surface; its class is unchecked against measurements", "r²SCAN+rVV10": -0.49, "rev-vdW-DF2": -0.45, "RPBE-D3": -0.47, "HSE06-D3": -0.54, "ωB97M-V": -0.54}], "agreement": {"margin": 0.05, "all methods": {"on_each_member's_sign": {"agree": 3, "disagree": 0}, "on_each_pair's_order": {"agree": 0, "disagree": 0, "too_close_to_tell": 3}}, "rev-vdW-DF2 against r²SCAN+rVV10": {"on_each_member's_sign": {"agree": 3, "disagree": 0}, "on_each_pair's_order": {"agree": 0, "disagree": 0, "too_close_to_tell": 3}, "mean_difference": 0.0433, "mean_absolute_difference_as_percent_of_the_mean_size": 8.8, "mean_absolute_difference_in_changes_between_members_as_percent_of_their_mean_size": null}, "RPBE-D3 against r²SCAN+rVV10": {"on_each_member's_sign": {"agree": 3, "disagree": 0}, "on_each_pair's_order": {"agree": 0, "disagree": 0, "too_close_to_tell": 3}, "mean_difference": 0.0333, "mean_absolute_difference_as_percent_of_the_mean_size": 6.8, "mean_absolute_difference_in_changes_between_members_as_percent_of_their_mean_size": null}, "HSE06-D3 against r²SCAN+rVV10": {"on_each_member's_sign": {"agree": 3, "disagree": 0}, "on_each_pair's_order": {"agree": 0, "disagree": 0, "too_close_to_tell": 3}, "mean_difference": -0.05, "mean_absolute_difference_as_percent_of_the_mean_size": 10.1, "mean_absolute_difference_in_changes_between_members_as_percent_of_their_mean_size": null}, "ωB97M-V against r²SCAN+rVV10": {"on_each_member's_sign": {"agree": 3, "disagree": 0}, "on_each_pair's_order": {"agree": 0, "disagree": 0, "too_close_to_tell": 3}, "mean_difference": -0.06, "mean_absolute_difference_as_percent_of_the_mean_size": 12.2, "mean_absolute_difference_in_changes_between_members_as_percent_of_their_mean_size": null}}}]}